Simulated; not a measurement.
{"reaction": "ScCp3 + N2H4 → Sc(NH2NH)Cp2 + CpH", "what": "Protolysis in the gas: the NH2NH of N2H4 takes the place of Cp on Sc, and that leaves with its H.", "abbreviations": {"CpH": "cyclopentadiene, C5H6", "Cp": "cyclopentadienyl, C5H5"}, "about": "One reaction of two uncharged molecules in the gas. The first is a precursor for atomic layer or chemical vapour deposition, a fragment of one or the product of its earlier exchanges, and the other a co-reactant, etchant, by-product or radical that it may meet. Such reactions run where doses overlap, and are only analogues of those on a surface. The reaction was listed by rule, so the same pair may react faster in another way, and its molecules may never have been made. Each is taken as a monomer, though some, such as BH3 and many of Al's, dimerise. Formulas show which atoms are joined, and no multiple bonds.", "method": {"program": "PySCF 2.15.1, in Gaussian basis sets with density fitting. Elements beyond Kr have scalar-relativistic core potentials, and lighter ones no relativity.", "search": "The learned potential OrbMol-v2 searched each molecule's shapes, conformers and spins. It sought the path from random guesses with the bonds half made, and by drawing the free molecules together, and followed each saddle down on both sides. Isomers of one complex are taken to interconvert freely.", "structures": "The lowest few forms of each molecule and the lowest path's saddles were relaxed in ωB97X-D3(BJ), in def2-TZVP with def2-SVP on C and H. So were that path's intermediates, and the reactants' complex and the deepest one where the potential binds them by over 34 kJ/mol, in one whole spin. That functional also gave the harmonic vibrations (by finite differences), the dipoles, the Mayer bond orders and the Hirshfeld charges, whose free atoms are spherical, spin-restricted Hartree–Fock ones.", "energies": "Single points on those structures in def2-TZVPD, with no counterpoise correction. ωB97M-V is the main method, and each molecule has the spin that is lowest in it. Open shells are unrestricted, and so is a singlet saddle, pair's complex or molecule with a partly filled d shell, where ωB97X-D3(BJ) finds that lower. Those states were tested for stability only in that functional, from which the others start. The d⁰ molecules of Cr, Ru and Os were tested too, unless a doubt says otherwise, but are taken as open shells only where all four functionals prefer that by 8 kJ/mol or more, since exact exchange favours it. Other singlet molecules are restricted and untested. r²SCAN has no exact exchange, and usually puts barriers too low. Spin–orbit coupling is left out, but for the levels of free O, OH and halogen atoms, which are from separate first-order PBE0 runs in our DFT code.", "thermal_terms": "Ideal gases at 1 bar, of rigid rotors with unscaled harmonic vibrations, each in one conformer. The entropy of modes under about 100 cm⁻¹ is damped by Grimme's formula. All the methods share these terms.", "rates": "Transition-state theory from the free reactants over each saddle, with Eckart's tunnelling. That is in series with their meeting, as hard spheres 5 Å across, and with the products' parting, by detailed balance with such a meeting (or for a single product, with its falling apart at kT/h). They're forward rates, in the limit of high pressure, with any complex in a steady state. An error of 10 kJ/mol changes one eightfold at 300 °C. The shared entropies' error can be tenfold too, and isn't in the spread."}, "known_errors": ["Against measurements on small molecules, ωB97M-V missed three of our five marks. Its reaction enthalpies are off by 7 kJ/mol on average (8%) in 27 cases with no transition metal, which passed, and by 20 (24%) in 14 with one, which missed. Its 16 rates of abstraction are off threefold on average, which passed. Its 12 other rates are off twentyfold, and their changes between like cases by 106%, which missed. The worst are its only two of transition metals: Ti(NMe2)4 with NH3 is ten million times too slow, for no known reason, and Fe(CO)4 with H2, which changes spin, 20,000 times too fast. Its 20 activation energies are off by 7 kJ/mol (42%), which missed. In that order CCSD(T), which lacks that Ti case, is off by 6%, 16%, elevenfold, eightfold and 21%. Four more cases have no calculated rate. Nearly all the rates are of silanes and germanes, and none is of Mo, W, Ru, Rh or Ir, nor of an exchange between centres, a silylation, an addition to an oxo or a transfer of O.", "In 47 random cases with a rate, most of them small, a separate search from other random starts gave one over ten times higher in 1 (2%), by 300,000 times, and over ten times lower in 2.", "DFT refines only the potential's lowest saddle for a stage, unless that fails. "], "molecules": {"ScCp3": {"spin": "singlet", "reacting_bonds": ["Sc–C 2.51 Å, order 0.34; summed over that group's 5 donor atoms, 1.66"], "charges_e": ["Sc +0.43"], "dipole_D": 0.01, "symmetry_number": 3}, "N2H4": {"spin": "singlet", "reacting_bonds": ["H–N 1.02 Å, order 0.99"], "dipole_D": 2.04, "symmetry_number": 2}, "Sc(NH2NH)Cp2": {"spin": "singlet", "reacting_bonds": ["Sc–N 2.07 Å, order 0.89; summed over that group's 2 donor atoms, 1.40"], "charges_e": ["Sc +0.41"], "dipole_D": 2.41, "symmetry_number": 1}, "CpH": {"spin": "singlet", "reacting_bonds": ["H–C 1.11 Å, order 0.92"], "dipole_D": 0.49, "symmetry_number": 2}}, "reaction_enthalpy_at_298_K_kJ_mol": {"ωB97M-V": -12.1, "PW6B95-D3(BJ)": 1.0, "PBE0-D3(BJ)": -10.9, "r²SCAN-D4": -18.2, "range": "19.2 kJ/mol, 182% of their mean size", "signs": "too near zero to tell"}, "of_which_zero_point_kJ_mol": -6.3, "reaction_entropy_at_298_K_J_mol_K": 28.3, "ωB97M-V_reaction_free_energy_at_1_bar_kJ_mol": {"100 °C": -22.7, "200 °C": -25.5, "300 °C": -28.3, "400 °C": -31.2}, "paths": [{"whole_spin": "singlet", "tries": 288, "path": "The lowest found. A lower one may exist.", "stages": [{"saddle_between": "the reactants' complex and an intermediate that of the reacting bonds has only the old H–N and the new Sc–N, by descents on the potential, whose saddle is like this one", "imaginary_mode_cm-1": "59i", "enthalpy_over_the_free_reactants_at_298_K_kJ_mol": {"ωB97M-V": 2.5, "PW6B95-D3(BJ)": 8.5, "PBE0-D3(BJ)": -9.4, "r²SCAN-D4": -13.4, "range": "21.9 kJ/mol, 259% of their mean size", "signs": "differ"}, "of_which_zero_point_kJ_mol": 0.1, "entropy_at_298_K_J_mol_K": -161.5, "parting": ["Sc–C 3.86 Å, order 0.04; summed over that group's 5 donor atoms, 0.12", "H–N 1.04 Å, order 0.86"], "forming": ["Sc–N 2.13 Å, order 0.57; summed over that group's 2 donor atoms, 0.96", "H–C 2.06 Å, order 0.15"], "charge_on_the_first_reactants_atoms_e": -0.3, "structure_Å": "Sc 0.00 0.00 0.00; C 1.15 -0.49 2.09; H 2.06 0.04 2.35; C -0.17 -0.10 2.44; H -0.44 0.79 3.01; C -1.07 -1.07 1.92; H -2.16 -1.07 2.00; C -0.31 -2.06 1.26; H -0.72 -2.92 0.73; C 1.06 -1.71 1.37; H 1.90 -2.27 0.96; C 2.24 0.23 -0.93; H 3.10 -0.04 -0.32; C 1.51 -0.64 -1.79; H 1.71 -1.70 -1.94; C 0.48 0.11 -2.40; H -0.28 -0.28 -3.08; C 0.56 1.44 -1.91; H -0.09 2.27 -2.20; C 1.65 1.51 -1.00; H 1.98 2.40 -0.46; C -4.36 -0.78 -1.99; H -5.03 -0.08 -2.47; C -3.22 -1.38 -2.58; H -2.87 -1.22 -3.61; C -2.65 -2.28 -1.64; H -1.78 -2.93 -1.82; C -3.44 -2.24 -0.47; H -3.30 -2.85 0.43; C -4.49 -1.30 -0.68; H -5.30 -1.09 0.02; N -1.71 1.53 0.22; H -1.84 2.39 -0.31; H -2.31 1.57 1.04; N -2.02 0.38 -0.57; H -2.30 0.59 -1.53; H -2.82 -0.19 -0.22"}, {"saddle_between": "an intermediate that of the reacting bonds has only the old H–N and the new Sc–N and the products' complex, by descents on the potential, whose saddle is like this one", "imaginary_mode_cm-1": "1422i", "enthalpy_over_the_free_reactants_at_298_K_kJ_mol": {"ωB97M-V": 4.8, "PW6B95-D3(BJ)": 13.2, "PBE0-D3(BJ)": -16.0, "r²SCAN-D4": -28.5, "range": "41.7 kJ/mol, 267% of their mean size", "signs": "differ"}, "of_which_zero_point_kJ_mol": -11.4, "entropy_at_298_K_J_mol_K": -157.7, "parting": ["Sc–C 4.46 Å, order 0.00", "H–N 1.34 Å, order 0.34"], "forming": ["Sc–N 2.14 Å, order 0.62; summed over that group's 2 donor atoms, 1.16", "H–C 1.39 Å, order 0.58"], "charge_on_the_first_reactants_atoms_e": -0.11, "structure_Å": "Sc 0.00 0.00 0.00; C 2.46 -0.02 0.09; H 2.95 -0.49 0.94; C 2.05 1.34 0.00; H 2.19 2.10 0.77; C 1.45 1.53 -1.27; H 1.03 2.46 -1.65; C 1.47 0.30 -1.96; H 1.06 0.11 -2.95; C 2.08 -0.67 -1.11; H 2.24 -1.72 -1.35; C -1.05 -1.82 1.30; H -1.38 -2.72 0.79; C 0.23 -1.59 1.85; H 1.07 -2.28 1.84; C 0.24 -0.29 2.42; H 1.08 0.19 2.92; C -1.04 0.28 2.22; H -1.36 1.28 2.54; C -1.84 -0.66 1.53; H -2.88 -0.53 1.23; C -3.06 0.88 -4.07; H -3.79 0.08 -4.21; C -3.34 2.20 -3.78; H -4.33 2.63 -3.63; C -2.09 2.92 -3.70; H -1.99 3.99 -3.49; C -1.06 2.03 -3.93; H 0.01 2.28 -3.98; C -1.62 0.70 -4.09; H -1.13 -0.07 -4.71; N -1.49 -0.18 -1.53; H -1.48 0.13 -2.83; H -2.37 -0.66 -1.37; N -1.60 1.15 -0.96; H -2.51 1.33 -0.55; H -1.45 1.82 -1.72"}], "lowest_complexes_found": [{"what": "the reactants' complex", "enthalpy_over_the_free_reactants_at_298_K_kJ_mol": {"ωB97M-V": -65.9, "PW6B95-D3(BJ)": -60.0, "PBE0-D3(BJ)": -70.2, "r²SCAN-D4": -71.5, "range": "11.5 kJ/mol, 17% of their mean size", "signs": "agree"}, "entropy_at_298_K_J_mol_K": -156.3, "parting": ["Sc–C 2.43 Å, order 0.54; summed over that group's 5 donor atoms, 0.80", "H–N 1.03 Å, order 0.89"], "forming": ["Sc–N 2.30 Å, order 0.53; summed over that group's 2 donor atoms, 0.55", "H–C 2.17 Å, order 0.10"], "charge_on_the_first_reactants_atoms_e": -0.16}, {"what": "an intermediate that of the reacting bonds has only the old H–N and the new Sc–N", "enthalpy_over_the_free_reactants_at_298_K_kJ_mol": {"ωB97M-V": -23.0, "PW6B95-D3(BJ)": -12.5, "PBE0-D3(BJ)": -35.0, "r²SCAN-D4": -37.8, "range": "25.3 kJ/mol, 93% of their mean size", "signs": "agree"}, "entropy_at_298_K_J_mol_K": -149.4, "parting": ["Sc–C 4.56 Å, order 0.00; summed over that group's 5 donor atoms, 0.02", "H–N 1.03 Å, order 0.87"], "forming": ["Sc–N 2.19 Å, order 0.52; summed over that group's 2 donor atoms, 1.02", "H–C 2.06 Å, order 0.15"], "other_bonds_between_the_two": ["C–H 2.07 Å, order 0.12", "C–H 2.09 Å, order 0.16"], "charge_on_the_first_reactants_atoms_e": -0.27}]}], "rates": {"°C": [100, 200, 300, 400], "log10_rate_constant_cm3_per_molecule_and_s": {"ωB97M-V": [-15.5, -15.4, -15.2, -15.1], "PW6B95-D3(BJ)": [-16.4, -16.1, -15.9, -15.7], "PBE0-D3(BJ)": [-13.7, -13.9, -14.0, -14.1], "r²SCAN-D4": [-13.1, -13.4, -13.6, -13.7], "range": [3.3, 2.7, 2.3, 2.0]}, "ωB97M-V_log10_chance_per_collision": [-6.1, -6.0, -6.0, -5.9], "ωB97M-V_limited_at_300_°C_by": "a saddle", "ωB97M-V_tunnelling_factor_at_the_highest_saddle": [2.6, 1.9, 1.6, 1.5]}, "run_times": ["search over shapes, conformers and spins, with the learned potential OrbMol-v2, 2 runs (26 to 31 atoms): 170 to 232 s each on 16 vCPUs (AMD EPYC).", "ωB97X-D3(BJ) relaxations and vibrations, and single points in four functionals, in PySCF, 2 runs (26 to 31 atoms): 2,076 to 3,483 s each on 16 vCPUs (AMD EPYC).", "search over shapes, conformers and spins, with the learned potential OrbMol-v2, 2 runs (6 to 11 atoms): 16 to 20 s each on 4 vCPUs (AMD EPYC).", "ωB97X-D3(BJ) relaxations and vibrations, and single points in four functionals, in PySCF, 2 runs (6 to 11 atoms): 35 to 154 s each on 4 vCPUs (AMD EPYC).", "search for a reaction's path, with the learned potential OrbMol-v2, 2 runs (37 atoms): 4,725 to 5,133 s each on 16 vCPUs (AMD EPYC).", "ωB97X-D3(BJ) saddle search and vibrations, and single points in four functionals, in PySCF, 2 runs (37 atoms): 7,948 to 10,155 s each on 16 vCPUs (AMD EPYC).", "ωB97X-D3(BJ) relaxation of a complex, its vibrations, and single points in four functionals, in PySCF, 2 runs (37 atoms): 10,713 to 11,173 s each on 16 vCPUs (AMD EPYC, Intel Xeon)."]}